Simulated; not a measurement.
{"series": "O replaced by S (1 for each (1×1) cell), on bare (111) faces of the class: oxide", "what_changes": "the material, and with it the slab's cell and thickness", "about": "These values are gathered from the members' own records, and the series may have further members that aren't given here. A pair of members is compared in the methods that have both. The methods disagree on it if two put it in opposite orders, each by more than any stated margin, and it's otherwise too close to tell if one is within that margin. Signs are counted likewise. A percentage is null where the mean size is within the margin. Agreement between methods doesn't show that they're right.", "quantities": [{"quantity": "the mean energy of O(surface) + H₂S(g) → S(surface) + H₂O(g), in eV", "methods_and_checks": ["r²SCAN+rVV10, on the lowest structures that a search on learned potentials and DFT's relaxations found. A mean or a change counts from the starting surface. RPBE, rev-vdW-DF2 and HSE06 are single points on the r²SCAN+rVV10 structures and lattice, and of those only rev-vdW-DF2 has dispersion. The cell keeps the untreated lattice, so a modified layer can be strained. Energies have no zero-point, thermal or spin–orbit terms, and none is a barrier. These values haven't been checked against measurements."], "members": [{"member": "bare bixbyite In₂O₃(111), at 0.6 per nm²", "note": "The added atoms lie on the surface, and break none of its back bonds.", "r²SCAN+rVV10": -1.36, "RPBE": -1.12, "rev-vdW-DF2": -1.24, "HSE06": -1.48}, {"member": "bare bixbyite Y₂O₃(111), at 0.5 per nm²", "note": "The added atoms lie on the surface, and break none of its back bonds.", "r²SCAN+rVV10": -0.34, "RPBE": -0.15, "rev-vdW-DF2": -0.2, "HSE06": -0.41}], "agreement": {"margin": 0.03, "all methods": {"on_each_member's_sign": {"agree": 2, "disagree": 0}, "on_each_pair's_order": {"agree": 1, "disagree": 0}}, "RPBE against r²SCAN+rVV10": {"on_each_member's_sign": {"agree": 2, "disagree": 0}, "on_each_pair's_order": {"agree": 1, "disagree": 0}, "mean_difference": 0.215, "mean_absolute_difference_as_percent_of_the_mean_size": 25.3, "mean_absolute_difference_in_changes_between_members_as_percent_of_their_mean_size": 4.9}, "rev-vdW-DF2 against r²SCAN+rVV10": {"on_each_member's_sign": {"agree": 2, "disagree": 0}, "on_each_pair's_order": {"agree": 1, "disagree": 0}, "mean_difference": 0.13, "mean_absolute_difference_as_percent_of_the_mean_size": 15.3, "mean_absolute_difference_in_changes_between_members_as_percent_of_their_mean_size": 2.0}, "HSE06 against r²SCAN+rVV10": {"on_each_member's_sign": {"agree": 2, "disagree": 0}, "on_each_pair's_order": {"agree": 1, "disagree": 0}, "mean_difference": -0.095, "mean_absolute_difference_as_percent_of_the_mean_size": 11.2, "mean_absolute_difference_in_changes_between_members_as_percent_of_their_mean_size": 4.9}}}, {"quantity": "the rise of the vacuum level over the slab's inside, in eV", "methods_and_checks": ["r²SCAN+rVV10, on the lowest structures that a search on learned potentials and DFT's relaxations found. A mean or a change counts from the starting surface. RPBE, rev-vdW-DF2 and HSE06 are single points on the r²SCAN+rVV10 structures and lattice, and of those only rev-vdW-DF2 has dispersion. The cell keeps the untreated lattice, so a modified layer can be strained. Energies have no zero-point, thermal or spin–orbit terms, and none is a barrier. These values haven't been checked against measurements."], "members": [{"member": "bare bixbyite In₂O₃(111), at 0.6 per nm²", "r²SCAN+rVV10": 0.15, "RPBE": 0.15, "rev-vdW-DF2": 0.12, "HSE06": 0.17}, {"member": "bare bixbyite Y₂O₃(111), at 0.5 per nm²", "r²SCAN+rVV10": 0.34, "RPBE": 0.33, "rev-vdW-DF2": 0.31, "HSE06": 0.35}], "agreement": {"margin": 0.03, "all methods": {"on_each_member's_sign": {"agree": 2, "disagree": 0}, "on_each_pair's_order": {"agree": 1, "disagree": 0}}, "RPBE against r²SCAN+rVV10": {"on_each_member's_sign": {"agree": 2, "disagree": 0}, "on_each_pair's_order": {"agree": 1, "disagree": 0}, "mean_difference": -0.005, "mean_absolute_difference_as_percent_of_the_mean_size": 2.0, "mean_absolute_difference_in_changes_between_members_as_percent_of_their_mean_size": 5.3}, "rev-vdW-DF2 against r²SCAN+rVV10": {"on_each_member's_sign": {"agree": 2, "disagree": 0}, "on_each_pair's_order": {"agree": 1, "disagree": 0}, "mean_difference": -0.03, "mean_absolute_difference_as_percent_of_the_mean_size": 12.2, "mean_absolute_difference_in_changes_between_members_as_percent_of_their_mean_size": 0.0}, "HSE06 against r²SCAN+rVV10": {"on_each_member's_sign": {"agree": 2, "disagree": 0}, "on_each_pair's_order": {"agree": 1, "disagree": 0}, "mean_difference": 0.015, "mean_absolute_difference_as_percent_of_the_mean_size": 6.1, "mean_absolute_difference_in_changes_between_members_as_percent_of_their_mean_size": 5.3}}}]}